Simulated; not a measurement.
{"material": "F-43m AlP(110) on C2/m Zn₂V₂O₇(021)", "family": "junctions of semiconductors and insulators", "design": {"substrate": "Zn2V2O7", "film": "AlP", "fit": 1}, "method": "One abrupt interface between two stoichiometric slabs in vacuum, at 0 K, with the film strained to the substrate. Indices are on the axes of each space group's standard setting. Each crystal was relaxed beforehand in r²SCAN+rVV10 in VASP. The learned potential PET-MAD ranked its faces and endings, and with D3 chose the arrangement, and but for magnetic metals and some other magnets set the film's thinning and inner displacements and each slab's far face, which DFT holds as they are. r²SCAN+rVV10 in our DFT code (PAW, 480 eV, dipole correction) relaxed up to 6 Å on each side of the interface, and the same atoms of each slab alone, for up to three pairs of endings. The values are those of the pair with the highest work of separation less the cost of its two cuts, which is the potential's less what the bare slabs gain in DFT. Band edges are those of the unstrained bulk crystals in HSE06, plus any spin–orbit shift from r²SCAN in VASP, lined up by the atoms' potentials in each slab's middle, and followed to the interface along any field there.", "check_against_measurements": {"summary": "The valence offsets were compared with published measurements on 103 pairs, whatever face was measured, and the conduction offsets on 40, many of them derived from measured gaps. They were 0.91 and 0.93 eV off (root mean square). Half of the valence offsets were within 0.38 eV, but 19 missed by over 1 eV, and the worst by 3.9 eV. Sorted afterwards, those with a face that is said to be made neutral by a partly filled plane, or with a warning of a field, did no better than predicting no change, and those with a gap of over 6 eV were about 1.2 eV off. The work and the dipole are unchecked. About a fifth of the library was added after this comparison: most of its magnets, ordered alloys and semimetals, every crystal of over 24 atoms, and those with Pr, Nd or a noble gas.", "properties": {"valence offset": {"bar": "missed, with a mean error in a change of 0.92 eV, against a bar of 0.35 and 1.76 for predicting no change", "least_change_taken_as_resolved": "0.95 eV"}, "conduction offset": {"bar": "missed, with a mean error in a change of 0.70 eV, against a bar of 0.35 and 1.42 for predicting no change", "least_change_taken_as_resolved": "0.95 eV"}}}, "known_limit": "Our DFT code often warns that a k-mesh, which is shifted off Γ, lacks the crystal's symmetry. For 107 bulk crystals with that warning, the HSE06 gaps were within 0.1 eV of VASP's. Its effect on the slabs is untested.", "warnings": ["Nothing tests how far the two crystals would react in time, or whether this interface could be grown. Other faces, endings or oxygen contents can give very different values."], "caution": "Some of these results are doubtful; see the notes after them.", "substrate": {"formula": "Zn2V2O7", "space_group": "C2/m", "lattice_lengths_A": [6.448, 8.465, 4.968], "face": "(021)", "cells_in_the_ending": 1, "outer_planes_before_relaxing": "O, O at 1.3 Å, ZnVO at 1.7 Å, O₂ at 2.1 Å", "on_the_relaxed_bare_face": "each element's outermost atom lies at a depth of 0.0 Å for O, 1.5 Å for V and 1.8 Å for Zn", "hse06_gap_eV": 3.45, "r2scan_rvv10_gap_without_spin_orbit_coupling_eV": 2.27, "spin_orbit_coupling_included": true, "bare_ionisation_energy_eV": 8.78, "bare_electron_affinity_eV": 5.33}, "film": {"formula": "AlP", "space_group": "F-43m", "lattice_lengths_A": [5.464, 5.464, 5.464], "face": "(110)", "cells_in_the_ending": 1, "outer_planes_before_relaxing": "AlP, AlP at 1.9 Å", "on_the_relaxed_bare_face": "each element's outermost atom lies at a depth of 0.0 Å for P and 0.6 Å for Al", "note": "The lattice lengths are the unstrained crystal's, and the bare levels the strained film's.", "hse06_gap_eV": 2.27, "r2scan_rvv10_gap_without_spin_orbit_coupling_eV": 1.86, "spin_orbit_coupling_included": false, "bare_ionisation_energy_eV": 6.24, "bare_electron_affinity_eV": 3.97}, "fit": "2 cells of AlP(110) on 1 of Zn₂V₂O₇(021), with [1-12] along [100], in 41.4 Å² and 106 atoms; the film is strained by +1.9% and −3.8% in the plane and +1.1% along its normal", "values": {"valence_offset_eV": 2.11, "conduction_offset_eV": 0.92, "work_of_separation_J_per_m2": 1.6, "shortest_distance_across_A": 1.74, "interface_dipole_eV": -0.44, "alignment": "staggered (type II), with the lower conduction edge in Zn₂V₂O₇ and the higher valence edge in AlP"}, "standard_errors": {}, "definitions": {"valence_offset_eV": "The film's valence edge less the substrate's.", "conduction_offset_eV": "The film's conduction edge less the substrate's.", "work_of_separation_J_per_m2": "The energy to part the interface into two relaxed slabs, with the film still strained.", "shortest_distance_across_A": "The shortest distance between an atom of the substrate and one of the film.", "interface_dipole_eV": "How far joining raises the film's levels against the substrate's, from where a common vacuum level puts them."}, "search": ["the learned potential PET-MAD, with D3's dispersion, relaxed 32 placings, and has a work of separation of 1.59 J/m² for this one", "Zn₂V₂O₇ ends, before relaxing and in one cell of its face, in O, O at 1.3 Å, ZnVO at 1.7 Å, O₂ at 2.1 Å", "AlP ends, before relaxing and in one cell of its face, in AlP, AlP at 1.9 Å"], "other_endings": [], "bonding": "shortest distance across 1.74 Å (Al–O, the film's atom first); contacts within 1.17 times their covalent radii and 0.7 Å of both atoms' shortest: Al–O 4.8 per nm² at 1.74–1.79 Å, P–Zn 2.4 per nm² at 2.31 Å, P–V 2.4 per nm² at 2.40 Å", "structure": {"cell_A": [[6.448, 0.0, 0.0], [-2.021, 6.414, 0.0], [0.0, 0.0, 51.2]], "symbols": "O O Zn V O O O V Zn O O O O Zn V O O O V Zn O O O O Zn V O O O V Zn O O O O Zn V O O O V Zn O O O O Zn V O O O V Zn O O O O Zn V O O O V Zn O O Al P Al P Al P Al P Al P Al P Al P Al P Al P Al P Al P Al P Al P Al P Al P Al P Al P Al P Al P Al P", "substrate_atoms": 66, "positions_from_the_learned_potential_A": [[3.03, 5.71, 6.59], [0.9, 4.73, 7.98], [1.15, 2.75, 8.4], [2.86, 5.23, 8.07], [1.68, 0.93, 8.03], [4.65, 5.16, 8.63], [2.96, 3.38, 8.35], [-0.27, 5.83, 8.73], [4.2, 2.13, 8.95], [4.43, 0.21, 9.1], [-0.4, 2.64, 9.55], [0.05, 5.94, 10.43], [3.97, 2.12, 11.01], [3.96, 0.01, 11.11], [-0.27, 2.53, 11.3], [3.25, 4.93, 11.49], [1.44, 2.94, 11.48], [-0.31, 0.97, 11.87], [3.08, 3.3, 11.95], [-1.15, 5.78, 12.01], [-0.96, 3.75, 12.34], [2.84, 0.04, 12.8], [3.22, 3.06, 13.61], [-1.35, 5.76, 14.09], [5.25, 3.71, 14.4], [0.94, 6.2, 14.48], [-0.0, 2.15, 14.65], [4.64, 0.15, 14.8], [0.82, 4.57, 14.95], [-0.13, 0.52, 15.12], [2.02, 3.01, 15.2], [2.17, 0.96, 15.51], [4.04, 3.66, 15.98], [-0.0, 0.26, 16.79], [1.87, 2.96, 17.27], [2.02, 0.92, 17.58], [4.17, 3.41, 17.66], [1.2, 5.77, 17.83], [-0.6, 3.77, 17.98], [4.04, 1.78, 18.13], [1.08, 4.14, 18.3], [5.25, 0.22, 18.38], [3.38, 4.58, 18.69], [0.82, 0.87, 19.16], [1.2, 3.89, 19.97], [5.1, 0.23, 20.48], [3.19, 4.55, 20.73], [0.91, 0.59, 20.82], [4.32, 2.93, 21.17], [2.59, 0.87, 21.2], [-1.26, 5.36, 21.26], [4.24, 1.29, 21.58], [-0.06, 3.82, 21.51], [0.2, 1.82, 21.86], [1.91, 4.76, 22.26], [4.49, 1.03, 23.25], [0.01, 3.82, 23.68], [0.17, 1.67, 23.83], [2.09, 4.18, 23.83], [1.35, 0.04, 24.15], [3.88, 4.56, 24.05], [2.21, 2.54, 23.87], [-1.01, 4.92, 24.59], [3.83, 1.37, 25.07], [1.64, 4.96, 25.42], [5.74, 1.65, 25.53], [3.86, 0.87, 44.01], [1.62, 5.06, 44.61], [2.53, 4.33, 42.56], [2.51, 1.95, 42.46], [3.55, 1.1, 40.5], [1.51, 5.14, 40.55], [2.53, 4.33, 38.58], [2.5, 1.95, 38.58], [3.54, 1.12, 36.62], [1.49, 5.15, 36.62], [2.53, 4.33, 34.67], [2.5, 1.95, 34.67], [3.54, 1.12, 32.72], [1.49, 5.15, 32.72], [2.53, 4.33, 30.76], [2.5, 1.95, 30.78], [3.52, 1.15, 28.81], [1.5, 5.18, 28.83], [2.49, 4.34, 26.87], [2.48, 1.94, 26.87], [-0.37, 4.08, 44.01], [5.85, 1.85, 44.61], [0.32, 1.13, 42.56], [4.72, 5.16, 42.46], [-0.69, 4.31, 40.5], [5.74, 1.93, 40.55], [0.31, 1.12, 38.58], [4.72, 5.15, 38.58], [-0.7, 4.33, 36.62], [5.73, 1.95, 36.62], [0.31, 1.12, 34.67], [4.72, 5.15, 34.67], [-0.7, 4.33, 32.72], [5.73, 1.95, 32.72], [0.32, 1.11, 30.77], [4.72, 5.15, 30.77], [-0.67, 4.31, 28.82], [5.72, 1.94, 28.85], [0.26, 1.12, 26.87], [4.74, 5.13, 26.89]], "relaxed_positions_A": [[3.03, 5.71, 6.59], [0.9, 4.73, 7.98], [1.15, 2.75, 8.4], [2.86, 5.23, 8.07], [1.68, 0.93, 8.03], [4.65, 5.16, 8.63], [2.96, 3.38, 8.35], [-0.27, 5.83, 8.73], [4.2, 2.13, 8.95], [4.43, 0.21, 9.1], [-0.4, 2.64, 9.55], [0.05, 5.94, 10.43], [3.97, 2.12, 11.01], [3.96, 0.01, 11.11], [-0.27, 2.53, 11.3], [3.25, 4.93, 11.49], [1.44, 2.94, 11.48], [-0.31, 0.97, 11.87], [3.08, 3.3, 11.95], [-1.15, 5.78, 12.01], [-0.96, 3.75, 12.34], [2.84, 0.04, 12.8], [3.22, 3.06, 13.61], [-1.35, 5.76, 14.09], [5.25, 3.71, 14.4], [0.94, 6.2, 14.48], [-0.0, 2.15, 14.65], [4.64, 0.15, 14.8], [0.82, 4.57, 14.95], [-0.13, 0.52, 15.12], [2.02, 3.01, 15.2], [2.17, 0.96, 15.51], [4.04, 3.66, 15.98], [-0.0, 0.26, 16.79], [1.87, 2.96, 17.27], [2.02, 0.92, 17.58], [4.17, 3.41, 17.66], [1.2, 5.77, 17.83], [-0.6, 3.77, 17.98], [4.04, 1.78, 18.13], [1.08, 4.14, 18.3], [5.25, 0.22, 18.38], [3.38, 4.58, 18.69], [0.82, 0.87, 19.16], [1.2, 3.89, 19.97], [5.1, 0.24, 20.46], [3.19, 4.57, 20.76], [0.91, 0.61, 20.83], [4.32, 2.95, 21.16], [2.59, 0.9, 21.18], [-1.25, 5.38, 21.27], [4.24, 1.31, 21.57], [-0.03, 3.86, 21.55], [0.17, 1.83, 21.87], [1.84, 4.78, 22.24], [4.45, 1.02, 23.22], [0.0, 3.83, 23.72], [0.25, 1.7, 23.84], [2.12, 4.22, 23.82], [1.44, 0.06, 24.15], [3.88, 4.67, 23.95], [2.24, 2.58, 23.87], [-1.01, 4.95, 24.57], [3.86, 1.32, 25.08], [1.71, 4.97, 25.41], [5.76, 1.62, 25.5], [3.88, 0.86, 44.04], [1.64, 5.04, 44.64], [2.55, 4.32, 42.59], [2.53, 1.93, 42.49], [3.57, 1.09, 40.53], [1.53, 5.12, 40.58], [2.55, 4.31, 38.61], [2.52, 1.93, 38.61], [3.56, 1.1, 36.65], [1.51, 5.14, 36.65], [2.55, 4.31, 34.7], [2.52, 1.93, 34.7], [3.56, 1.1, 32.75], [1.51, 5.14, 32.75], [2.55, 4.31, 30.79], [2.52, 1.94, 30.8], [3.53, 1.14, 28.83], [1.53, 5.16, 28.83], [2.51, 4.31, 26.87], [2.5, 1.92, 26.86], [-0.35, 4.06, 44.04], [5.88, 1.84, 44.64], [0.34, 1.11, 42.59], [4.74, 5.14, 42.49], [-0.66, 4.3, 40.53], [5.76, 1.91, 40.58], [0.34, 1.1, 38.61], [4.74, 5.14, 38.61], [-0.67, 4.31, 36.65], [5.75, 1.93, 36.65], [0.34, 1.1, 34.7], [4.74, 5.14, 34.7], [-0.67, 4.31, 32.75], [5.75, 1.93, 32.75], [0.33, 1.1, 30.8], [4.75, 5.13, 30.78], [-0.64, 4.28, 28.84], [5.74, 1.91, 28.86], [0.27, 1.11, 26.86], [4.77, 5.12, 26.87]], "largest_force_eV_per_A": 0.039}, "notes_on_the_results": {"warnings": ["The joined cell has rearranged, moving an atom of O in Zn₂V₂O₇ by 3.2 Å, and another search could end elsewhere.", "The crystals have begun to react or mix, and the values include that. These atoms have lost at least half of their shortest bonds to their own crystal, and are bonded to the other: 1 O of Zn₂V₂O₇ (from V to Al)."]}, "run_times": ["structure search with the learned potential PET-MAD and D3 (106 atoms): 315 s on 16 vCPUs (AMD EPYC).", "r²SCAN+rVV10 potentials and edges of a bulk crystal in our DFT code, 2 runs (2 to 11 atoms): 6 to 12 s each on 16 vCPUs (AMD EPYC).", "HSE06 band edges of a bulk crystal in our DFT code, 2 runs (2 to 11 atoms): 4 to 8 s each on 16 vCPUs (AMD EPYC).", "r²SCAN+rVV10 relaxation of a slab in our DFT code, 3 runs (40 to 106 atoms): 52 to 379 s each on 16 vCPUs (AMD EPYC, Intel Xeon).", "r²SCAN+rVV10 single point of a slab in our DFT code, 3 runs (40 to 106 atoms): 16 to 104 s each on 16 vCPUs (AMD EPYC)."]}